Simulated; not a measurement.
{"formula": "Y4As3Te", "space_group": "P6_3/mmc", "property": "plasma frequency and Fermi velocity", "method": {"name": "r²SCAN+rVV10", "program": "The DFT code and BoltzTraP2 26.3.1", "known_error": "In our tests on 28 metals, its plasma frequencies missed the measured ones by 13% in the median and were mostly too high, most of all in the magnets Fe and FeSn, at 1.7 and 2.6 times the measured."}, "notes": ["BoltzTraP2 interpolated the bands from 736 irreducible k-points. The sums over the Fermi surface are at 300 K, without spin–orbit coupling. The plasma frequency is Drude's, unscreened. All electrons are taken to have one mean free path λ, which isn't calculated. Correlations that make electrons heavier are left out."], "caution": "The crystal's structure or ground state is in some doubt; see the notes after the results.", "structure": {"cell": {"a": 4.15, "c": 27.417}, "sites": [["Y", "4e", 0, 0, 0.1755], ["Y", "4f", "1/3", "2/3", 0.0586], ["As", "2a", 0, 0, 0], ["As", "4f", "1/3", "2/3", 0.6209], ["Te", "2c", "1/3", "2/3", 0.25]], "relaxed_in": "r²SCAN+rVV10", "starting_structure": "a guess, made by putting other elements into another crystal's structure, and relaxing or resizing it with learned potentials"}, "values": {"plasma_frequency_eV": 2.81, "rms_fermi_velocity_1e5_m_per_s": 5.92, "resistivity_times_mean_free_path_1e-16_ohm_m2": 37.7, "lowest_plasma_frequency_eV": 1.18, "highest_plasma_frequency_eV": 3.34, "resistivity_times_mean_free_path_along_best_axis_1e-16_ohm_m2": 27.4, "resistivity_times_mean_free_path_along_worst_axis_1e-16_ohm_m2": 153}, "ground_state": {"method": "r²SCAN+rVV10", "program": "dft", "energy_above_hull_meV_per_atom": 0, "magnetic_order": "none"}, "notes_on_the_results": {"notes": ["The plasma frequency is 3.34 eV in the ab plane and 1.18 along c, with a root mean square of 2.81. On their own k-mesh, these sums have 0.22 states per eV and atom at the Fermi level.", "The resistivity times λ is 27.4 × 10⁻¹⁶ Ω m² in the ab plane and 153 along c, with a harmonic mean of 37.7.", "The remaining notes are on the crystal's structure and ground state.", "Learned potentials relaxed some other structures of this formula and put them higher, and DFT didn't calculate them, so one may still be lower."]}, "run_times": {"this_property": ["r²SCAN+rVV10 single point with band energies, 9 runs (16 atoms, 200 k-points): from 13 s (bands at 32 k-points) to 64 s (bands at 736 k-points) on 16 vCPUs (AMD EPYC), summing to 5.3 min.", "BoltzTraP2, band interpolation and Boltzmann transport, 5 runs (16 atoms, 4 bands): from 3 s (32 irreducible k-points) to 8 s (736 irreducible k-points) on 4 vCPUs (AMD EPYC), summing to 21 s.", "Together these used 86 vCPU-minutes."]}}